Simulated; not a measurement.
{"reaction": "Rh(CH2CHCH2)(CO)2 + SiH3N(CH3)2 → Rh(N(CH3)2)(CO)2 + SiH3CH2CHCH2", "what": "Exchange of ligands in the gas: CH2CHCH2 on Rh changes places with N(CH3)2 on the Si of SiH3N(CH3)2.", "abbreviations": {"CH2CHCH2": "allyl"}, "about": "One reaction of two uncharged molecules in the gas. The first is a precursor for atomic layer or chemical vapour deposition, a fragment of one or the product of its earlier exchanges, and the other a co-reactant, etchant, by-product or radical that it may meet. Such reactions run where doses overlap, and are only analogues of those on a surface. The reaction was listed by rule, so the same pair may react faster in another way, and its molecules may never have been made. Each is taken as a monomer, though some, such as BH3 and many of Al's, dimerise. Formulas show which atoms are joined, and no multiple bonds.", "method": {"program": "PySCF 2.15.1, in Gaussian basis sets with density fitting. Elements beyond Kr have scalar-relativistic core potentials, and lighter ones no relativity.", "search": "The learned potential OrbMol-v2 searched each molecule's shapes, conformers and spins. It sought the path from random guesses with the bonds half made, and by drawing the free molecules together, and followed each saddle down on both sides. Isomers of one complex are taken to interconvert freely.", "structures": "The lowest few forms of each molecule and the lowest path's saddles were relaxed in ωB97X-D3(BJ), in def2-TZVP with def2-SVP on C and H. So were that path's intermediates, and the reactants' complex and the deepest one where the potential binds them by over 34 kJ/mol, in one whole spin. That functional also gave the harmonic vibrations (by finite differences), the dipoles, the Mayer bond orders and the Hirshfeld charges, whose free atoms are spherical, spin-restricted Hartree–Fock ones.", "energies": "Single points on those structures in def2-TZVPD, with no counterpoise correction. ωB97M-V is the main method, and each molecule has the spin that is lowest in it. Open shells are unrestricted, and so is a singlet saddle, pair's complex or molecule with a partly filled d shell, where ωB97X-D3(BJ) finds that lower. Those states were tested for stability only in that functional, from which the others start. The d⁰ molecules of Cr, Ru and Os were tested too, unless a doubt says otherwise, but are taken as open shells only where all four functionals prefer that by 8 kJ/mol or more, since exact exchange favours it. Other singlet molecules are restricted and untested. r²SCAN has no exact exchange, and usually puts barriers too low. Spin–orbit coupling is left out, but for the levels of free O, OH and halogen atoms, which are from separate first-order PBE0 runs in our DFT code.", "CCSD(T)": "On restricted Hartree–Fock orbitals with a frozen core, in def2-TZVPP, plus MP2's change on going to def2-QZVPP. It isn't extrapolated to a complete basis. Transition metals' outer s and p shells, and the d shells of Ga to Br and In to I, are correlated in these valence bases with no counterpoise correction, which overbinds their saddles and complexes (by up to 26 kJ/mol, or 39%, in a few tests in MP2).", "thermal_terms": "Ideal gases at 1 bar, of rigid rotors with unscaled harmonic vibrations, each in one conformer. The entropy of modes under about 100 cm⁻¹ is damped by Grimme's formula. All the methods share these terms.", "rates": "Transition-state theory from the free reactants over each saddle, with Eckart's tunnelling. That is in series with their meeting, as hard spheres 5 Å across, and with the products' parting, by detailed balance with such a meeting (or for a single product, with its falling apart at kT/h). They're forward rates, in the limit of high pressure, with any complex in a steady state. An error of 10 kJ/mol changes one eightfold at 300 °C. The shared entropies' error can be tenfold too, and isn't in the spread."}, "known_errors": ["Against measurements on small molecules, ωB97M-V missed three of our five marks. Its reaction enthalpies are off by 7 kJ/mol on average (8%) in 27 cases with no transition metal, which passed, and by 20 (24%) in 14 with one, which missed. Its 16 rates of abstraction are off threefold on average, which passed. Its 12 other rates are off twentyfold, and their changes between like cases by 106%, which missed. The worst are its only two of transition metals: Ti(NMe2)4 with NH3 is ten million times too slow, for no known reason, and Fe(CO)4 with H2, which changes spin, 20,000 times too fast. Its 20 activation energies are off by 7 kJ/mol (42%), which missed. In that order CCSD(T), which lacks that Ti case, is off by 6%, 16%, elevenfold, eightfold and 21%. Four more cases have no calculated rate. Nearly all the rates are of silanes and germanes, and none is of Mo, W, Ru, Rh or Ir, nor of an exchange between centres, a silylation, an addition to an oxo or a transfer of O.", "In 47 random cases with a rate, most of them small, a separate search from other random starts gave one over ten times higher in 1 (2%), by 300,000 times, and over ten times lower in 2.", "DFT refines only the potential's lowest saddle for a stage, unless that fails. "], "molecules": {"Rh(CH2CHCH2)(CO)2": {"spin": "singlet", "reacting_bonds": ["Rh–C 2.17 Å, order 0.55; summed over that group's 3 donor atoms, 1.51"], "charges_e": ["Rh +0.16"], "dipole_D": 2.03, "symmetry_number": 1}, "SiH3N(CH3)2": {"spin": "singlet", "reacting_bonds": ["Si–N 1.72 Å, order 1.11"], "charges_e": ["Si +0.34"], "dipole_D": 1.06, "symmetry_number": 1}, "Rh(N(CH3)2)(CO)2": {"spin": "singlet", "reacting_bonds": ["Rh–N 1.91 Å, order 0.80"], "charges_e": ["Rh +0.22"], "dipole_D": 1.55, "symmetry_number": 1}, "SiH3CH2CHCH2": {"spin": "singlet", "reacting_bonds": ["Si–C 1.88 Å, order 1.03"], "charges_e": ["Si +0.31"], "dipole_D": 0.57, "symmetry_number": 1}}, "reaction_enthalpy_at_298_K_kJ_mol": {"ωB97M-V": 152.3, "PW6B95-D3(BJ)": 144.1, "PBE0-D3(BJ)": 138.1, "r²SCAN-D4": 127.4, "CCSD(T)": 139.1, "range": "24.9 kJ/mol, 18% of their mean size", "signs": "agree"}, "of_which_zero_point_kJ_mol": -3.1, "reaction_entropy_at_298_K_J_mol_K": 19.4, "ωB97M-V_reaction_free_energy_at_1_bar_kJ_mol": {"100 °C": 145.4, "200 °C": 144.0, "300 °C": 142.7, "400 °C": 141.4}, "paths": [{"whole_spin": "singlet", "tries": 240, "path": "The lowest found. A lower one may exist.", "stages": [{"saddle_between": "the reactants' complex and the products' complex, by descents on the potential, whose saddle is like this one", "imaginary_mode_cm-1": "316i", "enthalpy_over_the_free_reactants_at_298_K_kJ_mol": {"ωB97M-V": 122.6, "PW6B95-D3(BJ)": 120.7, "PBE0-D3(BJ)": 112.7, "r²SCAN-D4": 106.0, "range": "16.6 kJ/mol, 14% of their mean size", "signs": "agree"}, "of_which_zero_point_kJ_mol": 9.4, "entropy_at_298_K_J_mol_K": -213.3, "parting": ["Rh–C 2.25 Å, order 0.48; summed over that group's 3 donor atoms, 0.75", "Si–N 1.95 Å, order 0.63"], "forming": ["Rh–N 2.15 Å, order 0.36", "Si–C 2.11 Å, order 0.69"], "charge_on_the_first_reactants_atoms_e": 0.15, "structure_Å": "Rh 0.00 0.00 0.00; C 2.23 -1.46 1.96; H 3.19 -0.95 2.03; H 2.22 -2.37 2.58; C 1.75 -1.71 0.63; H 1.11 -2.59 0.51; C 1.97 -0.95 -0.52; H 1.81 -1.44 -1.49; H 2.74 -0.17 -0.52; C -0.60 -0.86 -1.54; O -0.95 -1.39 -2.49; C -1.73 0.72 0.26; O -2.80 1.09 0.35; C -0.13 2.05 2.19; H -0.31 2.74 1.35; H -1.08 1.64 2.54; H 0.31 2.62 3.03; N 0.78 0.96 1.76; C 2.07 1.62 1.47; H 2.43 2.17 2.36; H 2.84 0.90 1.19; H 1.96 2.34 0.64; Si 0.93 -0.35 3.19; H -0.24 -1.26 3.04; H 0.36 0.73 4.11; H 1.87 -0.83 4.27"}], "lowest_complexes_found": [{"what": "the products' complex", "enthalpy_over_the_free_reactants_at_298_K_kJ_mol": {"ωB97M-V": 86.1, "PW6B95-D3(BJ)": 92.1, "PBE0-D3(BJ)": 85.3, "r²SCAN-D4": 84.0, "range": "8.1 kJ/mol, 9% of their mean size", "signs": "agree"}, "entropy_at_298_K_J_mol_K": -200.5, "parting": ["Rh–C 2.33 Å, order 0.39; summed over that group's 3 donor atoms, 0.76", "Si–N 2.26 Å, order 0.34"], "forming": ["Rh–N 2.07 Å, order 0.49", "Si–C 1.91 Å, order 0.97"], "charge_on_the_first_reactants_atoms_e": 0.26}]}], "rates": {"°C": [100, 200, 300, 400], "log10_rate_constant_cm3_per_molecule_and_s": {"ωB97M-V": [-34.7, -30.9, -28.4, -26.6], "PW6B95-D3(BJ)": [-34.5, -30.7, -28.3, -26.5], "PBE0-D3(BJ)": [-33.3, -29.8, -27.5, -25.9], "r²SCAN-D4": [-32.4, -29.1, -26.9, -25.3], "range": [2.3, 1.8, 1.5, 1.3]}, "ωB97M-V_log10_chance_per_collision": [-25.2, -21.5, -19.0, -17.2], "ωB97M-V_limited_at_300_°C_by": "a saddle", "ωB97M-V_tunnelling_factor_at_the_highest_saddle": [1.0, 1.0, 1.0, 1.0]}, "run_times": ["search over shapes, conformers and spins, with the learned potential OrbMol-v2, 4 runs (12 to 14 atoms): 20 to 55 s each on 4 vCPUs (AMD EPYC, Intel Xeon).", "ωB97X-D3(BJ) relaxations and vibrations, and single points in four functionals, in PySCF, 2 runs (13 to 14 atoms): 844 to 1,652 s each on 8 vCPUs (AMD EPYC, Intel Xeon).", "ωB97X-D3(BJ) relaxations and vibrations, and single points in four functionals, in PySCF, 2 runs (12 to 13 atoms): 223 to 245 s each on 4 vCPUs (AMD EPYC, Intel Xeon).", "search for a reaction's path, with the learned potential OrbMol-v2, 3 runs (26 atoms): 1,187 to 2,173 s each on 16 vCPUs (AMD EPYC).", "ωB97X-D3(BJ) saddle search and vibrations, and single points in four functionals, in PySCF (26 atoms): 2,193 s on 16 vCPUs (AMD EPYC).", "ωB97X-D3(BJ) relaxation of a complex, its vibrations, and single points in four functionals, in PySCF (26 atoms): 2,818 s on 16 vCPUs (AMD EPYC).", "CCSD(T) in a triple-zeta basis, and MP2 in that and a quadruple-zeta one, in PySCF, 2 runs (13 to 14 atoms): 2,584 to 2,794 s each on 16 vCPUs (AMD EPYC).", "CCSD(T) in a triple-zeta basis, and MP2 in that and a quadruple-zeta one, in PySCF, 2 runs (12 to 13 atoms): 267 to 349 s each on 8 vCPUs (AMD EPYC)."]}